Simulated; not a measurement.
{"film": "amorphous Ga–Zn oxide (Ga:Zn = 1:1)", "defect": "an added H₂ molecule", "series": "H₂ molecules in amorphous Ga–Zn oxide (Ga:Zn = 1:1), from site to site", "method": "Plane-wave PAW DFT in our DFT code, at the one k-point (¼, ¼, ¼) and at the film's own fixed lattice. r²SCAN found the structures, with the middle of a smooth cutoff at 330 eV in the searches and then at 540 eV. HSE06, DD-PBE0 and HISS are single points at those structures, at 510 eV. DD-PBE0 has 1/ε∞ = 0.306 of exact exchange, by the film's calculated ε∞, and HISS is a double range-separated hybrid. An even number of electrons was relaxed without spin, and then tested for a lower magnetic state in r²SCAN, but in the hybrids only at saddles with a narrow gap. \"HSE06, relaxed\" is no single point, but has each structure converged again in HSE06. At each charge DFT relaxed starting structures about the site, and for a full shell that stayed there a learned potential proposed more. The lowest form at the site was taken, which needn't be the lowest in the cell. Where hops were searched, it then settled, step by step, into any lower minimum that it reaches with its electrons kept, either over less than 0.2 eV or, if that minimum is no hop away, by a way no higher than its lowest hop. Values are for the settled form unless they say otherwise. Only intact H₂ was searched, and a split pair may lie lower. Its turning is treated as a harmonic vibration, which is crude in a wide void. A hop moves an O or H by over 1.5 Å to another site, or changes what an H is bonded to. It keeps any trapped electrons at every minimum and saddle on its way, and in r²SCAN has a barrier back of at least 0.15 eV. Its barrier is r²SCAN's highest saddle over the start, with no zero-point energy or correction for images. Where it has several, those within 0.1 eV of that one were tested too, and some lower ones, as where its prefactor is large. Its rate adds the waiting time over any of them that lengthens the wait by a quarter or more in some method. An untested one may still be the slowest. A rate is along that one way, and counts no time in any minimum but the start. A hop's end may fall further. A single hop may be undone, so these aren't the activation energies of diffusion. Climbing-image nudged elastic bands (NEBs) ran towards the likeliest neighbouring minima. A saddle was sought at each hump, and any that converged was relaxed down both sides, until saddles, or NEBs with no hump, joined the two ends, or a few rounds had run. The lowest hops found are given, with each sort of end in turn. Rates are from harmonic transition-state theory with quantum modes and no thermal expansion, times Skodje and Truhlar's tunnelling factor for a parabolic barrier. A prefactor is one saddle's rate divided by exp(−barrier/kT), so it includes the zero-point energy, which the barrier leaves out. Every method's rate has r²SCAN's prefactor, in which any other mode within 15 cm⁻¹ of zero counts as 15. The modes are the whole cell's, at the lower cutoff. Structures and charges are r²SCAN's. In, Ga and Zn count as bonded to O within 2.65, 2.35 and 2.5 Å, and to H within 2.45, 2.2 and 2.25. A bond to O is broken or made if it passes that by 0.15 Å on both sides. Coordinates are in Å from the O, the vacant site, the H or the middle of two H.", "film's_making": "The film is modelled by 8 cubic, periodic and stoichiometric cells of 162 atoms, with no surface and no hydrogen of their own. A learned potential cooled each from a melt, at 10 K/ps from 1,900 to 700 K, at no pressure. r²SCAN relaxed the cells to zero pressure, though a cube keeps a shear stress of about 1 GPa, and aged them: it put a vacancy (neutral, and +2) or a proton at each O, or a hydride beside each metal atom, relaxed, undid that and relaxed again, and kept any form that was over 0.04 eV lower with no O–O or metal–metal bond. A wider search can still find lower ones. A sputtered or ALD film isn't made so, and its structure may differ.", "known_errors": "At 34 sites r²SCAN's search was repeated with twice the effort and another seed. Of their 50 lowest barriers, 37 stayed within 0.05 eV. The rest moved by a median of 24%, and three several-fold, mostly as the defect began in another form. At the full cutoff and with opposite finite differences, 12 hops' r²SCAN prefactors moved by 0.08 of a decade (root mean square; 20%), but the harmonic approximation itself wasn't tested. Converged again in cells eight times as large, in r²SCAN at the lower cutoff, 61 barriers moved by 0.10 eV (root mean square; 12% of their mean), and most where the defect rearranges the film widely. Nine more had saddles whose filled level lay over r²SCAN's conduction edge or within 0.3 eV of it, and at least four of those ionised. Even with their electrons kept at the defect, the nine fell by 25% on average (17% in HSE06 at those structures), and two by over 75%. At the same structures, 31 r²SCAN barriers differed in VASP by 0.05 eV (root mean square; 6%). Against the RPA at the same structures, 36 barriers of defects with H were on average 12% lower in r²SCAN, and 7 to 8% in HSE06 and DD-PBE0, while HISS's scattered by 12%. For 24 of bare vacancies, the root mean square difference was 5% in HSE06 and DD-PBE0, 10% in r²SCAN and 14% in HISS.", "lab_check": "We found no measured barrier or rate that is known to be this defect's, so these values are unchecked. Models of films' anneals and transistors' drift that were built on like calculations have missed their tests against measurements.", "cell": {"atoms": "Ga36 Zn36 O90", "side_Å": 12.53, "film's_density_g/cm³": 5.17}, "site": "cell 2, site 75, an O that was chosen beside its cell's widest void", "charges": [{"charge": "0", "start": {"hydrogen_is": "H₂", "hydrogen": [{"nearest_O_Å": 2.481, "other_H_Å": 0.753, "Bader_charge_e": -0.04}, {"nearest_O_Å": 2.292, "other_H_Å": 0.753, "Bader_charge_e": 0.02}]}, "search": "33 relaxations at neighbouring places, 24 NEBs and 28 saddles", "hops": [{"hop": "from H₂ to one H on metal and a hydroxyl", "saddles_on_the_way": 2, "at_the_highest": "a rearrangement on the way", "H_moves_Å": [2.95, 0.66], "film's_change": {"furthest_move": "Zn by 1.49 Å", "move_over_0.5_Å": "2 Zn", "bonds_broken": "2 Zn–O", "bonds_made": "3 Zn–O"}, "saddle": {"its_unstable_mode_moves_most": "Zn", "hydrogen": [{"nearest_O_Å": 2.329, "other_H_Å": 0.754, "Bader_charge_e": 0.01}, {"nearest_O_Å": 2.391, "other_H_Å": 0.754, "Bader_charge_e": -0.02}], "atoms_within_3.5_Å_of_the_moving_H_xyz": "H 0.00 0.00 0.00; H -0.17 0.22 0.70; O 1.03 0.20 -2.08; Zn 0.08 -1.92 1.49; Zn 2.16 0.94 -0.70; Zn -0.91 0.52 -2.46; O -1.37 2.11 -1.60; O -1.70 -2.20 1.23; Zn -2.33 1.97 -0.04; O -2.30 -0.90 -1.80; O 1.77 -2.40 -0.65; O -0.28 0.00 3.08; O 1.83 2.80 -0.06; O 3.27 0.19 0.68; O 1.77 -1.82 2.19; Zn 1.75 -1.63 -2.38; Zn 1.77 0.07 2.92; Zn -1.29 1.59 2.76", "imaginary_wavenumber_cm⁻¹": 74}, "end": {"hydrogen_is": "one H on metal and a hydroxyl", "hydrogen": [{"nearest_O_Å": 0.965, "next_O_Å": 2.6, "between_those_O_Å": 3.01, "nearest_O's_metals": "Zn at 1.96 Å (4 O), Zn at 1.97 Å (4 O), Zn at 2.14 Å (5 O)", "other_H_Å": 2.798, "Bader_charge_e": 0.58}, {"nearest_O_Å": 2.7, "its_metals": "Zn at 1.69 Å (3 O), Zn at 1.70 Å (3 O)", "other_H_Å": 2.798, "Bader_charge_e": -0.45}]}, "end_over_the_start_eV": {"r²SCAN": -0.89, "HSE06": -0.96, "DD-PBE0": -1.01, "HISS": -1.08, "HSE06, relaxed": -0.96}, "barrier_eV": {"r²SCAN": 0.3, "HSE06": 0.35, "DD-PBE0": 0.35, "HISS": 0.34, "HSE06, relaxed": 0.35}, "barrier's_range_across_methods": {"eV": 0.05, "percent_of_their_mean": 14}, "zero-point_change_eV": 0.0, "other_saddles_that_slow_it": [{"over_r²SCAN's_highest_eV": {"r²SCAN": -0.04, "HSE06": -0.08, "DD-PBE0": -0.1, "HISS": -0.11}, "imaginary_wavenumber_cm⁻¹": 225, "zero-point_change_eV": 0.04, "prefactor_THz": {"100 °C": 1.0, "250 °C": 1.0, "400 °C": 0.96}}], "rates": {"100 °C": {"prefactor_THz": 3.5, "log10_of_the_rate_per_second": {"r²SCAN": 8.2, "HSE06": 7.7, "DD-PBE0": 7.8, "HISS": 7.8, "HSE06, relaxed": 7.7}, "range_in_decades": 0.5, "H's_rate_over_D's": 1.1}, "250 °C": {"prefactor_THz": 3.8, "log10_of_the_rate_per_second": {"r²SCAN": 9.3, "HSE06": 9.0, "DD-PBE0": 9.1, "HISS": 9.1, "HSE06, relaxed": 9.0}, "range_in_decades": 0.3, "H's_rate_over_D's": 1.2}, "400 °C": {"prefactor_THz": 3.9, "log10_of_the_rate_per_second": {"r²SCAN": 9.9, "HSE06": 9.7, "DD-PBE0": 9.7, "HISS": 9.8, "HSE06, relaxed": 9.7}, "range_in_decades": 0.2, "H's_rate_over_D's": 1.3}}, "notes": ["Its rates, and H's over D's (in r²SCAN), count the other saddle given too, while the barrier and the prefactor beside them are those of r²SCAN's highest alone. A height over it is from single points at both saddles, as the search left them, with spin tested only at a narrow gap. Relaxed HSE06 takes HSE06's."]}, {"hop": "from H₂ to one H on metal and a hydroxyl", "saddles_on_the_way": 1, "H_moves_Å": [0.62, 1.84], "film's_change": {"furthest_move": "Zn by 0.74 Å", "move_over_0.5_Å": "3 Zn", "bonds_broken": "3 Zn–O", "bonds_made": "2 Zn–O"}, "saddle": {"its_unstable_mode_moves_most": "H", "hydrogen": [{"nearest_O_Å": 2.263, "its_metals": "Zn at 1.97 Å (3 O)", "other_H_Å": 0.949, "Bader_charge_e": -0.4}, {"nearest_O_Å": 1.332, "next_O_Å": 2.6, "between_those_O_Å": 2.98, "nearest_O's_metals": "Zn at 1.92 Å (4 O), Ga at 1.93 Å (5 O), Zn at 2.19 Å (5 O)", "its_metals": "Zn at 2.22 Å (3 O)", "other_H_Å": 0.949, "Bader_charge_e": 0.36}], "atoms_within_3.5_Å_of_the_moving_H_xyz": "H 0.00 0.00 0.00; H 0.27 0.01 -0.91; O -0.13 0.24 1.30; Zn 0.44 -1.96 -0.95; Zn 2.04 0.12 1.06; Zn -1.19 1.81 1.02; O 1.87 -1.77 0.39; O -1.43 -2.20 -0.63; Ga -0.54 -0.46 3.06; Zn 2.04 0.94 -2.22; O -2.88 1.36 -0.18; O -0.23 3.21 0.10; O 2.19 2.25 1.23; Zn -2.15 2.06 -1.77; O 3.36 0.27 -0.95", "imaginary_wavenumber_cm⁻¹": 787}, "end": {"hydrogen_is": "one H on metal and a hydroxyl", "hydrogen": [{"nearest_O_Å": 2.741, "its_metals": "Zn at 1.67 Å (3 O), Zn at 1.76 Å (3 O)", "other_H_Å": 2.367, "Bader_charge_e": -0.45}, {"nearest_O_Å": 0.977, "next_O_Å": 1.97, "between_those_O_Å": 2.95, "nearest_O's_metals": "Ga at 1.93 Å (5 O), Zn at 1.93 Å (4 O)", "other_H_Å": 2.367, "Bader_charge_e": 0.6}]}, "end_over_the_start_eV": {"r²SCAN": -0.7, "HSE06": -0.78, "DD-PBE0": -0.81, "HISS": -0.84, "HSE06, relaxed": -0.78}, "barrier_eV": {"r²SCAN": 0.46, "HSE06": 0.48, "DD-PBE0": 0.5, "HISS": 0.56, "HSE06, relaxed": 0.48}, "barrier's_range_across_methods": {"eV": 0.1, "percent_of_their_mean": 20}, "zero-point_change_eV": -0.05, "rates": {"100 °C": {"prefactor_THz": 90.0, "log10_of_the_rate_per_second": {"r²SCAN": 7.7, "HSE06": 7.5, "DD-PBE0": 7.1, "HISS": 6.4, "HSE06, relaxed": 7.4}, "range_in_decades": 1.4, "H's_rate_over_D's": 2.9}, "250 °C": {"prefactor_THz": 40.0, "log10_of_the_rate_per_second": {"r²SCAN": 9.1, "HSE06": 9.0, "DD-PBE0": 8.7, "HISS": 8.2, "HSE06, relaxed": 9.0}, "range_in_decades": 1.0, "H's_rate_over_D's": 2.4}, "400 °C": {"prefactor_THz": 25.0, "log10_of_the_rate_per_second": {"r²SCAN": 9.9, "HSE06": 9.8, "DD-PBE0": 9.6, "HISS": 9.2, "HSE06, relaxed": 9.8}, "range_in_decades": 0.8, "H's_rate_over_D's": 2.2}}}, {"hop": "H₂ moves to another place", "saddles_on_the_way": 1, "H_moves_Å": [4.57, 4.36], "film's_change": {"furthest_move": "O by 0.19 Å"}, "saddle": {"its_unstable_mode_moves_most": "H", "hydrogen": [{"nearest_O_Å": 1.961, "its_metals": "Zn at 2.24 Å (3 O)", "other_H_Å": 0.754, "Bader_charge_e": 0.05}, {"nearest_O_Å": 2.105, "its_metals": "Zn at 2.05 Å (3 O)", "other_H_Å": 0.754, "Bader_charge_e": -0.06}], "atoms_within_3.5_Å_of_the_moving_H_xyz": "H 0.00 0.00 0.00; H -0.40 -0.63 0.07; Zn 0.53 0.07 1.98; O 2.05 -0.07 0.47; Ga -1.64 -0.11 -1.86; O 0.07 -0.19 -2.48; O -2.04 -1.45 -0.65; O -1.37 0.08 2.21; Zn 2.24 0.83 -1.22; O -2.16 1.40 -0.79; Zn -2.64 -0.17 0.73; Zn 2.25 -1.81 -0.37; O 1.21 2.51 -0.95; O 0.70 -2.62 -1.37; Zn -0.73 2.80 -1.36", "imaginary_wavenumber_cm⁻¹": 146}, "end": {"hydrogen_is": "H₂", "hydrogen": [{"nearest_O_Å": 2.402, "its_metals": "Zn at 2.24 Å (3 O)", "other_H_Å": 0.752, "Bader_charge_e": -0.08}, {"nearest_O_Å": 2.069, "other_H_Å": 0.752, "Bader_charge_e": 0.07}]}, "end_over_the_start_eV": {"r²SCAN": 0.27, "HSE06": 0.25, "DD-PBE0": 0.24, "HISS": 0.22, "HSE06, relaxed": 0.25}, "barrier_eV": {"r²SCAN": 0.79, "HSE06": 0.77, "DD-PBE0": 0.76, "HISS": 0.75, "HSE06, relaxed": 0.77}, "barrier's_range_across_methods": {"eV": 0.05, "percent_of_their_mean": 6}, "zero-point_change_eV": 0.06, "rates": {"100 °C": {"prefactor_THz": 0.68, "log10_of_the_rate_per_second": {"r²SCAN": 1.1, "HSE06": 1.4, "DD-PBE0": 1.6, "HISS": 1.7, "HSE06, relaxed": 1.4}, "range_in_decades": 0.6, "H's_rate_over_D's": 1.0}, "250 °C": {"prefactor_THz": 0.96, "log10_of_the_rate_per_second": {"r²SCAN": 4.3, "HSE06": 4.6, "DD-PBE0": 4.7, "HISS": 4.8, "HSE06, relaxed": 4.5}, "range_in_decades": 0.4, "H's_rate_over_D's": 1.1}, "400 °C": {"prefactor_THz": 1.1, "log10_of_the_rate_per_second": {"r²SCAN": 6.1, "HSE06": 6.3, "DD-PBE0": 6.4, "HISS": 6.5, "HSE06, relaxed": 6.3}, "range_in_decades": 0.3, "H's_rate_over_D's": 1.2}}}]}], "note_on_the_runs": "A run of rough relaxations has up to four, with the time of all and the steps of the longest.", "run_times": ["rough r²SCAN relaxations of a search, in our DFT code, 9 runs (164 atoms): 115 to 1,651 s each on 4 vCPUs (AMD EPYC, Intel Xeon).", "rough r²SCAN bands, with their saddles and descents, in our DFT code, 24 runs (164 atoms): 122 to 6,096 s each on 4 vCPUs (AMD EPYC, Intel Xeon).", "r²SCAN saddle search and single point, in our DFT code, 3 runs (164 atoms): 173 to 433 s each on 8 vCPUs (AMD EPYC, Intel Xeon).", "single points in HSE06, DD-PBE0, HISS, with the search for lower states, in our DFT code, 6 runs (164 atoms): 40 to 57 s each on one H100.", "HSE06 saddle search and single point, in our DFT code, 3 runs (164 atoms): 24 to 29 s each on one H100.", "r²SCAN relaxation and single point, in our DFT code, 3 runs (164 atoms): 182 to 402 s each on 8 vCPUs (AMD EPYC, Intel Xeon).", "HSE06 relaxation and single point, in our DFT code, 3 runs (164 atoms): 22 to 29 s each on one H100.", "the whole cell's rough r²SCAN force constants, by finite differences, in our DFT code, 5 runs (164 atoms): 158 to 208 s each on one H100.", "single points in r²SCAN, HSE06, DD-PBE0, HISS, with the search for lower states, in our DFT code, 2 runs (164 atoms): 37 to 56 s each on one H100."]}